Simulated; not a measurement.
{"property": "ideal tensile strength", "host": "HfSi2", "host_structure": "C49", "load": "tension along [0 1 0]", "series": ["Ideal strengths of C49 HfSi2", "The ideal strength of C49 crystals in tension along [0 1 0]"], "definition": "The crystal is stretched along [0 1 0], which is z, with its atoms and the other five stresses relaxed. The x axis is along [1 0 0]. The ideal strength is the first peak of the true stress against the engineering strain, along a path that keeps the cell's periodicity and the symmetry that the load leaves. It is an upper bound for a crystal with no defects, and real ones usually fail far below it.", "method": "r²SCAN, PBEsol and RPBE each relaxed the crystal and followed its own path, in VASP 6.6.1 (a patched build), in a cell of 6 atoms with 1,280 k-points and Methfessel–Paxton smearing of 0.2 eV. All values are from plane waves to 600 eV and the PAW datasets Hf_sv_GW and Si. Stresses were corrected for the basis's Pulay stress. An optimiser of ours relaxed whatever the load's symmetry leaves free, until what was left should change the stress by about 1% or 0.02 GPa, though a point, even the peak, can be some 6% high where the crystal is about to give way. The highest point was then nudged, within that symmetry, and relaxed again more tightly. A fall of under 2% or 0.12 GPa isn't counted as a peak. The peak is the highest calculated point, so its strain can be off by half a step, and its stress can be about 2% low. The runs had no spin, and at the highest stress a start from parallel moments found no lower state. r²SCAN's path was tested near its highest stress, and further back if it was unstable there. The test took the phonons by finite displacements (Phonopy), at the 6 wavevectors of a supercell of 36 atoms with 96 k-points, and long waves in every direction from the elastic constants under that stress. It misses instabilities at other wavevectors, and any that has healed by that strain. Wavevectors are in the conventional cell's reciprocal vectors. There is no spin–orbit coupling, zero-point motion or temperature.", "known_errors": "On the cases calculated so far, the main method missed its check against published measurements, most of them taken from abstracts or at second hand: the limit in tension should be at least the strength of the best whiskers, nanowires and sheets, and was 2.4 times that at the median of 31 axes. But it was over 10% below in 5, mostly fcc metals along [1 1 0], whose measurements are themselves doubtful. Over all, the order was right in 84% of the pairs whose measurements differ by over 30%. In a sample of cases, a finer k-mesh with less smearing moved most peaks by under 1%, but several metals' by up to 7%. Where a curve pauses, the mesh can also decide whether that pause counts as the first peak, and so change the value severalfold. Single points in a second code, our DFT code, on the same structures gave most peak stresses within 2%, and all over 1 GPa within 6%. A metal's first slope is less certain than its peak. ", "peak_stress_GPa": {"r2SCAN": 18.7, "PBEsol": 19.6, "RPBE": 16.8}, "agreement": "The methods span 2.8 GPa, or 15% of their mean size.", "strain_at_the_peak_percent": {"r2SCAN": 20.0, "PBEsol": 21.4, "RPBE": 20.0}, "how_the_path_ends": {"r2SCAN, PBEsol and RPBE": "The stress passes through a smooth peak."}, "earlier_instability": "In r²SCAN no tested phonon or long wave is clearly unstable at a strain of 17.5%, where the stress is 98% of its highest.", "peak_stress_over_modulus_under_this_load_r2SCAN": 0.116, "unstrained_crystal": {"space_group": "Cmcm (63)", "conventional_cell_to_which_the_indices_refer": {"r2SCAN": {"a_ang": 3.656, "b_ang": 14.596, "c_ang": 3.642}, "PBEsol": {"a_ang": 3.654, "b_ang": 14.371, "c_ang": 3.639}, "RPBE": {"a_ang": 3.704, "b_ang": 14.72, "c_ang": 3.676}}, "modulus_under_this_load_from_the_elastic_constants_r2SCAN_GPa": 161, "the_same_from_a_parabola_through_the_path's_first_three_points_r2SCAN_GPa": 160, "structure_r2SCAN": {"cell_ang": [[1.828, 0.0, -7.298], [1.828, 0.0, 7.298], [0.0, -3.642, 0.0]], "atoms_ang": ["Hf 1.828 -0.910 -5.754", "Hf 1.828 -2.731 5.754", "Si 1.828 -0.910 3.646", "Si 1.828 -2.731 -3.646", "Si 1.828 -0.910 -0.774", "Si 1.828 -2.731 0.774"]}}, "path_r2SCAN": {"columns": ["strain_percent", "stress_GPa", "energy_meV_per_atom", "volume_change_percent", "strain_along_x_percent", "strain_along_y_percent", "the_Hf–Si_bond_that_stretches_most_ang"], "rows": ["0.0 | 0.0 | 0.0 | 0.0 | 0.0 | 0.0 | 2.952", "1.0 | 1.57 | 0.8 | 0.6 | -0.2 | -0.2 | 2.968", "2.5 | 3.82 | 4.9 | 1.5 | -0.6 | -0.4 | 2.992", "5.0 | 7.3 | 18.8 | 2.9 | -1.1 | -0.8 | 3.035", "7.5 | 10.3 | 40.5 | 4.4 | -1.7 | -1.2 | 3.081", "10.0 | 12.9 | 68.9 | 5.8 | -2.1 | -1.7 | 3.133", "12.5 | 15.3 | 103.0 | 7.3 | -2.4 | -2.3 | 3.191", "15.0 | 17.1 | 141.8 | 8.7 | -2.7 | -2.8 | 3.253", "17.5 | 18.3 | 183.6 | 10.0 | -3.1 | -3.4 | 3.324", "20.0 | 18.7 | 227.1 | 11.1 | -3.4 | -4.2 | 3.409", "22.5 | 18.6 | 270.9 | 12.0 | -4.0 | -4.8 | 3.494", "25.0 | 18.5 | 313.3 | 12.8 | -4.6 | -5.4 | 3.575", "27.5 | 18.7 | 355.6 | 13.5 | -5.5 | -5.7 | 3.653", "30.0 | 15.7 | 394.1 | 13.2 | -8.1 | -5.3 | 3.749"]}, "tests_of_stability_r2SCAN": {"columns": ["strain_percent", "lowest_phonon", "stiffness_of_the_softest_long_wave_GPa"], "rows": ["17.5 | 1.75 THz at q = (0.333, 1, 0) | 22.3"]}, "path_PBEsol_strain_percent_and_stress_GPa": "0.0 0.01; 1.0 1.57; 2.5 3.76; 5.0 7.18; 7.5 10.2; 10.0 12.8; 12.5 15.1; 15.0 17.2; 17.5 18.7; 20.0 19.5; 21.4 19.6; 22.5 19.5; 23.8 19.2; 25.0 18.5", "path_RPBE_strain_percent_and_stress_GPa": "0.0 0.01; 1.0 1.41; 2.5 3.4; 5.0 6.44; 7.5 9.1; 10.0 11.4; 12.5 13.6; 15.0 15.1; 17.5 16.2; 20.0 16.8; 22.5 16.7; 25.0 16.2", "at_the_highest_stress_r2SCAN": {"space_group": "Cmcm (63)", "stresses_xx_yy_zz_yz_xz_xy_GPa_tension_positive": [0.01, -0.01, 18.7, 0.0, 0.0, 0.0], "bonds_in_the_cell_with_their_lengths_unstrained_and_here_ang": ["4 Hf–Si: 2.95 to 3.41", "8 Hf–Si: 2.69 to 2.79", "8 Hf–Si: 2.79 to 2.88", "2 Si–Si: 2.39 to 2.40", "4 Si–Si: 2.58 to 2.48"], "structure": {"cell_ang": [[1.767, 0.0, -8.758], [1.767, 0.0, 8.758], [0.0, -3.489, 0.0]], "atoms_ang": ["Hf 1.767 -0.872 -6.664", "Hf 1.767 -2.617 6.664", "Si 1.767 -0.872 4.368", "Si 1.767 -2.617 -4.368", "Si 1.767 -0.872 -0.822", "Si 1.767 -2.617 0.822"]}}, "run_times": ["r²SCAN relaxation of the crystal, in VASP (6 atoms): 1,056 s on 32 vCPUs (AMD EPYC).", "r²SCAN relaxations along the path, in VASP, 2 runs (6 atoms): 1,281 to 1,516 s each on 32 vCPUs (AMD EPYC).", "r²SCAN single point at the peak, and a trial of moments, in VASP (6 atoms): 295 s on 32 vCPUs (AMD EPYC).", "r²SCAN phonons and stiffness of the unstrained crystal, in VASP (36 atoms): 3,408 s on 32 vCPUs (Intel Xeon).", "r²SCAN phonons and stiffness of the strained crystal, in VASP (36 atoms): 6,262 s on 32 vCPUs (AMD EPYC).", "PBEsol relaxation of the crystal, in VASP (6 atoms): 187 s on 32 vCPUs (Intel Xeon).", "PBEsol relaxations along the path, in VASP, 2 runs (6 atoms): 402 to 1,211 s each on 32 vCPUs (AMD EPYC).", "RPBE relaxation of the crystal, in VASP (6 atoms): 178 s on 32 vCPUs (AMD EPYC).", "RPBE relaxations along the path, in VASP (6 atoms): 901 s on 32 vCPUs (Intel Xeon)."]}